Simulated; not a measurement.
{"formula": "Ca2MnPt7P3", "space_group": "I-4m2", "property": "plasma frequency and Fermi velocity", "method": {"name": "r²SCAN", "program": "The DFT code and BoltzTraP2 26.3.1", "known_error": "In our tests on 28 metals, its plasma frequencies missed the measured ones by 13% in the median and were mostly too high, most of all in the magnets Fe and FeSn, at 1.7 and 2.6 times the measured."}, "notes": ["BoltzTraP2 interpolated the bands from 245 irreducible k-points. The sums over the Fermi surface are at 300 K, without spin–orbit coupling. The plasma frequency is Drude's, unscreened. All electrons are taken to have one mean free path λ, which isn't calculated. Correlations that make electrons heavier are left out.", "These are the figures of the magnetic order that is given, and can change much with that order.", "The remaining notes are on the crystal's structure and ground state.", "r²SCAN can give a metal moments that are too large, or that the real one lacks, and can choose the wrong order."], "caution": "The crystal's structure or ground state is in some doubt; see the notes after the results.", "values": {"plasma_frequency_eV": 2.64, "rms_fermi_velocity_1e5_m_per_s": 3.83, "resistivity_times_mean_free_path_1e-16_ohm_m2": 29.9, "lowest_plasma_frequency_eV": 1.34, "highest_plasma_frequency_eV": 3.08, "resistivity_times_mean_free_path_along_best_axis_1e-16_ohm_m2": 21.9, "resistivity_times_mean_free_path_along_worst_axis_1e-16_ohm_m2": 115, "spin_polarisation_of_current_percent": 27}, "structure": {"cell": {"a": 4.028, "c": 26.874}, "sites": [["Ca", "4e", 0, 0, 0.1656], ["Mn", "2a", 0, 0, 0], ["Pt", "2b", 0, 0, 0.5], ["Pt", "4e", 0, 0, 0.2929], ["Pt", "4f", 0, 0.5, 0.0729], ["Pt", "4f", 0, 0.5, 0.5742], ["P", "2c", 0, 0.5, 0.25], ["P", "4e", 0, 0, 0.3777]], "relaxed_in": "r²SCAN", "starting_structure": "a guess, made by putting other elements into another crystal's structure, and relaxing or resizing it with learned potentials"}, "ground_state": {"method": "r²SCAN", "program": "dft", "energy_above_hull_meV_per_atom": 0, "magnetic_order": "ferromagnetic", "kind_of_order_is_decided_in_this_method": false}, "notes_on_the_results": {"notes": ["The plasma frequency is 3.08 eV in the ab plane and 1.34 along c, with a root mean square of 2.64.", "The resistivity times λ is 21.9 × 10⁻¹⁶ Ω m² in the ab plane and 115 along c, with a harmonic mean of 29.9.", "The mean plasma frequency is 2.10 eV for the majority spin and 1.59 eV for the minority spin, which add in squares. In these sums the two spins have 0.19 and 0.11 states per eV and atom, with root-mean-square velocities of 3.83 and 3.83 × 10⁵ m/s. With one relaxation time, the current's spin polarisation is 27%, in favour of the majority spin.", "The remaining notes are on the crystal's structure and ground state.", "The magnetic order is undecided, since the lowest states are too close to rank with confidence."]}, "run_times": {"this_property": ["r²SCAN single point with band energies, 5 runs (13 atoms, 400 k-points, spin-polarised): from 28 s (bands at 45 k-points) to 79 s (bands at 320 k-points) on 16 vCPUs (AMD EPYC), summing to 4.8 min.", "BoltzTraP2, band interpolation and Boltzmann transport, 3 runs (13 atoms, 18 bands): from 3 s (245 irreducible k-points) to 5 s (106 irreducible k-points) on 4 vCPUs (AMD EPYC), summing to 12 s.", "Together these used 77 vCPU-minutes."]}}